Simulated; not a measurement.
{"material": "amorphous Al₄₉Si₃₉La₁₂ oxide", "family": "silicate, aluminate and oxynitride glasses", "design": {"Al": 49, "Mg": 0, "Sr": 0, "La": 12, "Y": 0, "Sc": 0, "Ta": 0, "Ti": 0, "nitrogen": 0}, "nominal_atomic_percent": {"Al": 18.18, "Si": 14.47, "La": 4.45, "O": 62.89}, "method": "One small cell of this glass, which a learned potential quenched from the melt. r²SCAN in the DFT code relaxed the atoms without spin, in a cell whose volume the potential had set, and HSE06 was run on the result. A gap lies between a cell's highest filled and lowest empty levels at Γ, so tail and defect states count. The formation energy is from the elements' crystals and O₂ and N₂ molecules, with no correction. The quench is many orders of magnitude faster than any real melt's, and the glass has no hydrogen or pores, so a deposited film may be denser or lighter. This composition may crystallise or unmix when it is really melted.", "check_against_measurements": "None of these values has been checked against measurements.", "atoms_in_the_cell": {"Al": 15, "La": 3, "O": 51, "Si": 12}, "shows_crystalline_order": false, "formation_energy_ev_per_atom": -3.099, "r2scan_gap_ev": 4.315, "hse06_gap_ev": 5.971, "relaxation": {"converged": true, "steps": 6, "energy_change_ev": -0.093, "largest_force_left_ev_per_angstrom": 0.035}, "structure_from_the_learned_potential": {"cubic_cell_side_angstrom": 10.306, "positions_angstrom": {"Al": [[9.848, 2.631, 7.506], [5.255, 1.094, 1.459], [7.641, 2.97, 9.732], [1.088, 1.614, 2.444], [1.27, 8.879, 3.802], [10.087, 8.802, 1.708], [3.618, 0.702, 4.04], [4.359, 8.586, 3.454], [4.493, 4.172, 7.984], [8.041, 0.707, 5.981], [4.619, 8.421, 7.821], [5.184, 2.628, 5.935], [3.725, 3.375, 3.135], [9.226, 8.073, 5.043], [3.442, 0.991, 7.144]], "La": [[7.922, 5.047, 6.497], [2.795, 6.292, 0.764], [7.024, 5.714, 2.724]], "O": [[7.576, 7.045, 4.859], [7.226, 10.118, 8.979], [2.746, 4.839, 3.062], [3.792, 5.668, 7.565], [9.579, 6.971, 6.43], [6.578, 1.272, 6.776], [9.776, 8.242, 3.385], [2.185, 5.994, 5.484], [4.797, 0.236, 2.881], [9.572, 0.865, 6.981], [0.117, 8.88, 8.014], [1.851, 7.253, 3.187], [9.804, 3.39, 5.918], [8.922, 9.465, 0.675], [4.468, 0.086, 0.248], [4.936, 3.354, 4.361], [8.004, 9.274, 5.74], [10.282, 2.547, 3.377], [9.347, 6.559, 9.015], [4.285, 6.84, 4.011], [5.897, 4.04, 6.87], [4.044, 8.162, 1.718], [4.209, 1.108, 5.579], [6.784, 4.096, 0.475], [2.64, 1.955, 3.304], [9.147, 2.734, 0.254], [8.615, 6.183, 1.283], [5.737, 8.908, 4.477], [6.422, 8.66, 0.7], [1.354, 2.434, 0.937], [0.538, 7.462, 0.729], [8.168, 1.731, 4.649], [0.402, 9.254, 5.438], [3.193, 8.11, 6.89], [1.411, 6.543, 7.989], [8.354, 3.35, 8.132], [4.909, 5.398, 1.61], [4.667, 2.814, 1.595], [8.271, 4.33, 4.153], [0.888, 10.092, 2.421], [0.51, 4.892, 0.253], [6.078, 7.889, 6.993], [6.966, 0.934, 1.094], [0.733, 2.96, 8.698], [4.725, 10.269, 7.948], [2.905, 9.421, 4.165], [1.83, 0.479, 7.188], [4.334, 7.912, 9.496], [6.113, 2.144, 9.197], [3.905, 2.647, 7.395], [4.264, 4.33, 9.709]], "Si": [[0.485, 10.008, 6.908], [2.803, 6.2, 3.989], [7.448, 9.905, 0.322], [9.171, 2.976, 4.42], [2.675, 6.584, 6.922], [9.827, 6.237, 0.266], [4.806, 8.836, 0.452], [6.662, 8.256, 5.551], [10.273, 7.267, 7.871], [5.2, 4.111, 0.673], [0.354, 3.209, 10.264], [6.13, 0.818, 8.306]]}}, "structure_relaxed_by_dft": {"cubic_cell_side_angstrom": 10.306, "positions_angstrom": {"Al": [[9.838, 2.658, 7.499], [5.285, 1.094, 1.467], [7.653, 2.957, 9.751], [1.091, 1.632, 2.433], [1.259, 8.887, 3.797], [10.096, 8.81, 1.696], [3.62, 0.701, 4.031], [4.345, 8.585, 3.468], [4.469, 4.153, 8.006], [8.019, 0.705, 5.983], [4.651, 8.398, 7.824], [5.149, 2.64, 5.941], [3.721, 3.384, 3.145], [9.203, 8.068, 5.027], [3.442, 0.966, 7.14]], "La": [[7.886, 5.021, 6.485], [2.81, 6.29, 0.839], [7.057, 5.747, 2.681]], "O": [[7.556, 7.048, 4.828], [7.186, 10.085, 9.021], [2.736, 4.848, 3.06], [3.793, 5.658, 7.564], [9.57, 6.961, 6.406], [6.584, 1.261, 6.82], [9.775, 8.223, 3.369], [2.19, 6.015, 5.482], [4.79, 0.224, 2.871], [9.566, 0.882, 6.964], [0.1, 8.886, 7.995], [1.856, 7.259, 3.18], [9.761, 3.412, 5.908], [8.942, 9.466, 0.646], [4.53, 0.083, 0.244], [4.914, 3.362, 4.372], [7.986, 9.268, 5.719], [10.25, 2.53, 3.366], [9.366, 6.572, 8.996], [4.285, 6.84, 3.998], [5.868, 4.041, 6.878], [4.045, 8.166, 1.718], [4.216, 1.097, 5.578], [6.79, 4.102, 0.475], [2.635, 1.961, 3.318], [9.166, 2.769, 0.27], [8.645, 6.192, 1.236], [5.695, 8.928, 4.519], [6.439, 8.652, 0.789], [1.38, 2.462, 0.932], [0.571, 7.475, 0.714], [8.126, 1.745, 4.658], [0.386, 9.255, 5.426], [3.236, 8.099, 6.881], [1.406, 6.562, 7.948], [8.35, 3.365, 8.143], [4.927, 5.369, 1.639], [4.683, 2.807, 1.617], [8.237, 4.319, 4.12], [0.885, 10.094, 2.417], [0.547, 4.915, 0.223], [6.099, 7.835, 6.993], [7.0, 0.94, 1.118], [0.734, 2.962, 8.687], [4.721, 10.254, 7.958], [2.891, 9.425, 4.174], [1.818, 0.48, 7.161], [4.386, 7.91, 9.506], [6.113, 2.144, 9.219], [3.889, 2.628, 7.399], [4.236, 4.318, 9.737]], "Si": [[0.47, 10.015, 6.894], [2.803, 6.205, 3.991], [7.451, 9.892, 0.358], [9.147, 2.976, 4.408], [2.69, 6.584, 6.922], [9.867, 6.252, 0.24], [4.833, 8.832, 0.466], [6.649, 8.242, 5.54], [10.27, 7.275, 7.837], [5.201, 4.093, 0.684], [0.369, 3.22, 10.251], [6.121, 0.806, 8.339]]}}, "run_times": ["a learned potential's quench at 7 K/ps in LAMMPS, 4 melts to a run, 4 runs (399 to 404 atoms): 5,442 to 5,492 s each on 4 vCPUs (AMD EPYC).", "a learned potential's quench of 6 small cells in LAMMPS (81 atoms): 210 s on 4 vCPUs (AMD EPYC).", "r²SCAN relaxation, 6 runs (78 to 81 atoms): 26 to 59 s each on 16 vCPUs (AMD EPYC, Intel Xeon).", "r²SCAN single point, 6 runs (78 to 81 atoms): 5 to 16 s each on 16 vCPUs (AMD EPYC, Intel Xeon).", "HSE06 single point, 6 runs (78 to 81 atoms): 12 to 23 s each on 16 vCPUs (AMD EPYC)."]}